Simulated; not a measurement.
{"series": "Paramagnetic pairs with a vacancy of P in zinc-blende GaP, at the charge +1", "what_changes": "its partner (a small v is a vacancy)", "about": "These values are gathered from the members' own records, and the series may have further members that aren't given here. A pair of members is compared in the methods that have both. The methods disagree on it if two put it in opposite orders, each by more than any stated margin, and it's otherwise too close to tell if one is within that margin. Signs are counted likewise. A percentage is null where the mean size is within the margin. Agreement between methods doesn't show that they're right.", "quantities": [{"quantity": "the principal hyperfine coupling of ⁶⁹Ga, for the shell and along the axis where it's largest in HSE06, in MHz", "methods_and_checks": ["These are calculated by DFT in VASP, in HSE06, a dielectric-dependent PBE0, r²SCAN and PBEsol, all at HSE06's static structure, with no spin–orbit coupling. Even in the hybrids, a small isotropic part can be off by tens of per cent or more for that reason, as each record's tests on radicals show. Each cell has one k-point. For the same spin density a coupling goes as 1/S. Against measured couplings, HSE06's median error in size was 7% for nuclei other than transition-metal guests' own, which passed our check, and 39% for those, which missed it: d³ and d⁵ ions were too small, and the d⁷ and d⁸ ions of Co, Ni and Cu too large."], "members": [{"member": "Cd_Ga, S = 1/2", "note": "never the lowest charge", "HSE06": 154.0, "DD-PBE0": 145.0, "PBEsol": 133.0}, {"member": "H_i, S = 1/2", "note": "never the lowest charge", "HSE06": 1323.0, "DD-PBE0": 1173.0, "r²SCAN": 1300.0, "PBEsol": 986.0}, {"member": "Mg_Ga, S = 1/2", "note": "never the lowest charge", "HSE06": 115.0, "DD-PBE0": 110.0, "PBEsol": 105.0}, {"member": "Si_Ga, S = 1/2", "note": "never the lowest charge", "HSE06": 421.0, "DD-PBE0": 404.0, "r²SCAN": 420.0, "PBEsol": 377.0}, {"member": "Te_P, S = 1/2", "note": "never the lowest charge. In PBEsol this coupling differs between the one k-point and a mesh by 11% of the larger.", "HSE06": 1821.0, "DD-PBE0": 1683.0, "r²SCAN": 1763.0, "PBEsol": 1514.0}, {"member": "Zn_Ga, S = 1/2", "note": "never the lowest charge", "HSE06": 197.0, "DD-PBE0": 189.0, "PBEsol": 174.0}, {"member": "v_Ga, S = 1/2", "HSE06": -56.0, "DD-PBE0": -46.5, "r²SCAN": -48.0, "PBEsol": -33.0}]}, {"quantity": "the principal hyperfine coupling of ³¹P, for the shell and along the axis where it's largest in HSE06, in MHz", "methods_and_checks": ["These are calculated by DFT in VASP, in HSE06, a dielectric-dependent PBE0, r²SCAN and PBEsol, all at HSE06's static structure, with no spin–orbit coupling. Even in the hybrids, a small isotropic part can be off by tens of per cent or more for that reason, as each record's tests on radicals show. Each cell has one k-point. For the same spin density a coupling goes as 1/S. Against measured couplings, HSE06's median error in size was 7% for nuclei other than transition-metal guests' own, which passed our check, and 39% for those, which missed it: d³ and d⁵ ions were too small, and the d⁷ and d⁸ ions of Co, Ni and Cu too large."], "members": [{"member": "Cd_Ga, S = 1/2", "note": "never the lowest charge", "HSE06": 17.5, "DD-PBE0": 18.0, "r²SCAN": 19.3, "PBEsol": 19.2}, {"member": "H_i, S = 1/2", "note": "never the lowest charge", "HSE06": 144.0, "DD-PBE0": 131.0, "r²SCAN": 153.0, "PBEsol": 115.0}, {"member": "Mg_Ga, S = 1/2", "note": "never the lowest charge. In PBEsol this coupling differs between the one k-point and a mesh by 12% of the larger.", "HSE06": 15.8, "DD-PBE0": 16.4, "r²SCAN": 17.3, "PBEsol": 17.8}, {"member": "Si_Ga, S = 1/2", "note": "never the lowest charge", "HSE06": 110.0, "DD-PBE0": 105.0, "PBEsol": 104.0}, {"member": "Te_P, S = 1/2", "note": "never the lowest charge", "HSE06": 145.0, "DD-PBE0": 137.0, "r²SCAN": 152.0, "PBEsol": 127.0}, {"member": "Zn_Ga, S = 1/2", "note": "never the lowest charge", "HSE06": 23.9, "DD-PBE0": 22.4, "r²SCAN": 31.4, "PBEsol": 20.4}, {"member": "v_Ga, S = 1/2", "HSE06": 866.0, "DD-PBE0": 749.0, "r²SCAN": 869.0, "PBEsol": 649.0}]}]}